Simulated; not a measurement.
{"formula": "CuAsTe2", "space_group": "Pnma", "property": "Bader charges", "method": {"name": "r²SCAN+rVV10, with Bader's analysis of the density", "program": "our DFT code", "known_error": "In our tests on over 100 crystals, our DFT code's and VASP's mean charges of an element differed by 0.01 e in the median, and by about 0.3 e at most, in perchlorates, where our DFT code's match a calculation with all the electrons."}, "notes": ["Sites are numbered by element in the order of the structure's list, and are given only where an element's atoms differ by 0.05 e or more.", "A Bader charge is not an oxidation state: in a salt it's usually smaller, and in an alloy it also counts how the atoms share the space.", "Our own script averages the atoms' charges, and gives any maximum of the density on a bond between two like atoms of a non-metal or metalloid to those atoms.", "The values leave out spin–orbit coupling.", "The remaining notes are on the crystal's structure and ground state.", "r²SCAN+rVV10 puts Cu's and Ag's filled d levels too high, so such a compound's gap is typically 0.6 to 1.1 eV too narrow, and can close."], "caution": "The crystal's structure or ground state is in some doubt; see the notes after the results.", "structure": {"cell": {"a": 6.639, "b": 4.127, "c": 15.531}, "sites": [["As", "4c", 0.2468, 0.25, 0.0653], ["Cu", "4c", 0.2441, 0.25, 0.8283], ["Te", "4c", 0.1384, 0.25, 0.4083], ["Te", "4c", 0.3631, 0.25, 0.6727]], "relaxed_in": "r²SCAN+rVV10", "starting_structure": "a guess, made by putting other elements into a structure that a learned potential had relaxed, and scaling its cell"}, "values": {"mean_charges_e": {"Cu": 0.19, "As": 0.13, "Te": -0.16}, "charges_of_unlike_sites_e": {"Te1": -0.2, "Te2": -0.12}, "mean_basin_volumes_Å3": {"As": 24.4, "Cu": 16.1, "Te": 32.9}}, "ground_state": {"method": "r²SCAN+rVV10", "program": "our DFT code", "energy_above_hull_meV_per_atom": 39, "magnetic_order": "none"}, "notes_on_the_results": {"notes": ["The remaining notes are on the crystal's structure and ground state.", "The ground state's band edges weren't searched for again with spin–orbit coupling, so its gap with that may be too wide."]}, "run_times": {"this_property": ["Our DFT code, r²SCAN+rVV10 single point with Bader charges (16 atoms, 100 k-points): 20 s on 16 vCPUs (AMD EPYC)."]}}